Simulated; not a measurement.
{"formula": "LiAuCl4", "space_group": "C2/c", "property": "elastic stiffness", "method": {"name": "r²SCAN, from the stresses under strains of about 1% with the atoms relaxed, at 0 K", "program": "dft", "known_error": "In our tests of r²SCAN on semiconductors and insulators without moments, the bulk modulus was typically 6% from the measured one (167 crystals), and the shear modulus 4%, mostly too high (57)."}, "notes": ["The constants are the independent ones, in Voigt's notation, with x along a and y in the plane of a and b.", "The first three moduli are a polycrystal's, as Hill's means of Reuss's and Voigt's bounds, and they give the sound speeds and the Debye temperature. The hydrostatic bulk modulus is a single crystal's, in the limit of zero pressure. The minimum conductivity is Cahill's estimate of what vibrations alone would carry in the same solid fully disordered, at high temperature, and isn't the crystal's.", "An elastically stable crystal can still have unstable vibrations.", "The values leave out spin–orbit coupling.", "The remaining notes are on the crystal's structure and ground state.", "In our tests on compounds of Rh, Ir, Pd, Pt or Au with oxygen or a halogen, the gap in r²SCAN was typically 30 to 50% narrower than HSE06's, which may itself be too wide."], "caution": "Some of these results are doubtful; see the notes after them.", "structure": {"cell": {"a": 9.883, "b": 8.013, "c": 7.656, "beta": 94.14}, "sites": [["Li", "4e", 0, 0.5072, 0.25], ["Au", "4c", 0.25, 0.25, 0], ["Cl", "8f", 0.0181, 0.2774, 0.0066], ["Cl", "8f", 0.2489, 0.4614, 0.7958]], "relaxed_in": "r²SCAN", "starting_structure": "a guess, made by putting other elements into another crystal's structure, and relaxing or resizing it with learned potentials"}, "values": {"bulk_modulus_GPa": 10.2, "shear_modulus_GPa": 6.0, "young_modulus_GPa": 15.1, "poisson_ratio": 0.25, "elastically_stable": true, "elastic_constants_GPa": {"C11": 18.1, "C12": 8.9, "C13": 4.2, "C22": 13.3, "C23": 9.3, "C33": 22.0, "C44": 9.9, "C55": 6.1, "C66": 8.5, "C15": 4.1, "C25": 2.8, "C35": 1.3, "C46": 2.6}, "density_g_per_cm3": 3.8, "hydrostatic_bulk_modulus_GPa": 9.4, "bulk_modulus_bounds_GPa": [9.4, 10.9], "shear_modulus_bounds_GPa": [5.1, 7.0], "universal_anisotropy_index": 2.0, "bulk_over_shear_modulus": 1.69, "young_moduli_along_x_y_z_GPa": [11.0, 6.3, 15.1], "linear_compressibilities_along_x_y_z_per_TPa": [40.5, 43.3, 22.5], "longitudinal_sound_speed_km_per_s": 2.19, "transverse_sound_speed_km_per_s": 1.26, "mean_sound_speed_km_per_s": 1.4, "debye_temperature_K": 142, "minimum_lattice_thermal_conductivity_W_per_m_K": 0.3}, "ground_state": {"method": "r²SCAN", "program": "dft", "energy_above_hull_meV_per_atom": 0, "magnetic_order": "none"}, "notes_on_the_results": {"notes": ["The crystal is so anisotropic that its polycrystal's shear modulus, and what follows from that, is only a rough guide.", "The remaining notes are on the crystal's structure and ground state.", "Only estimates put some other structures of this formula higher, so one may still be lower. They rest partly on a stored DFT result in the DFT code's r²SCAN+rVV10, shifted by a fit to the scale of the DFT code's r²SCAN, and partly on structures that a learned potential relaxed, and DFT didn't."]}, "run_times": {"this_property": ["r²SCAN relaxation in a fixed cell for the elastic constants, 9 runs (12 atoms, 60 k-points): from 7 s (4 steps) to 26 s (5 steps) on 16 vCPUs (Intel Xeon), summing to 2.2 min."]}}